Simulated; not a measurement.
{"material": "R-3m Sb(0001) on Fm-3m K₂S(111)", "family": "metals on semiconductors and insulators", "design": {"substrate": "K2S", "film": "Sb", "fit": 1}, "method": "One abrupt interface between two stoichiometric slabs in vacuum, at 0 K, with the film strained to the substrate. Indices are on the axes of each space group's standard setting. Each crystal was relaxed beforehand in r²SCAN+rVV10 in VASP. The learned potential PET-MAD ranked its faces and endings, and with D3 chose the arrangement, and but for magnetic metals and some other magnets set the film's thinning and inner displacements and each slab's far face, which DFT holds as they are. r²SCAN+rVV10 in our DFT code (PAW, 480 eV, dipole correction) relaxed up to 6 Å on each side of the interface, and the same atoms of each slab alone, for up to three pairs of endings. The values are those of the pair with the highest work of separation less the cost of its two cuts, which is the potential's less what the bare slabs gain in DFT. Band edges are those of the unstrained bulk crystals in HSE06, plus any spin–orbit shift from r²SCAN in VASP, lined up by the atoms' potentials in each slab's middle, and followed to the interface along any field there.", "check_against_measurements": {"summary": "The barriers were compared with published measurements on 249 pairs, whatever face was measured and with a pair's two barriers related by its measured gap, and were 0.45 eV off for electrons and 0.53 for holes (root mean square), with the largest misses on wide gaps. Their differences between two substrates under one metal beat predicting none, though for electrons only narrowly without the gaps of over 5 eV, but those between two metals on one substrate didn't: they were 0.44 eV off against 0.38, though 70% of those measured at 0.2 eV or more had the right sign. The works were compared with those of 62 pairs, mostly from liquid drops on ceramics or glass and then raised by 28% (the median by which the solid metals' calculated surface energies exceed their liquids' measured surface tensions), and were 0.76 J/m² too high on average, most of all on nitrides, SiC and diamond, and their differences were worse than predicting none (1.04 against 0.54 J/m²). The dipole is unchecked. Where two metals' barriers were calculated to differ by 0.65 eV or more, the measured difference was typically a third of that, so a ranking of metals is the calculation's, and may not hold in real contacts. The 25 electron barriers that were calculated at 0.6 eV or less, with 1.5 eV or more for holes, were 0.5 eV too low on average. About a fifth of the library was added after this comparison: most of its magnets, ordered alloys and semimetals, every crystal of over 24 atoms, and those with Pr, Nd or a noble gas. Eleven electron barriers with those metals, seven of them Cr's, were then 0.77 eV off, or 0.43 without Cr on BN, which was 2.2 eV too low. Three more were stopped unfinished.", "properties": {"electron barrier": {"bar": "missed, with an error in a change of substrate of 0.63 eV, against a bar of 0.40 and 1.31 for predicting no change", "least_change_taken_as_resolved": "0.65 eV"}, "hole barrier": {"bar": "missed, with an error in a change of substrate of 0.80 eV, against a bar of 0.40 and 1.71 for predicting no change", "least_change_taken_as_resolved": "0.8 eV"}}, "failed": {"a barrier's change between two metals on one substrate": "an error of 0.44 eV, against a bar of 0.40 and 0.38 for predicting no change", "work of separation": "an error in a change of 1.04 J/m², against a bar of 0.45 and 0.54 for predicting no change"}}, "known_limit": "Against measurements of liquid metals on crystals with a gap, this method's works of separation did worse than predicting no change. They are those of ideal, clean faces, and can be many times the measured ones, above all on diamond, SiC and nitrides. Our DFT code often warns that a k-mesh, which is shifted off Γ, lacks the crystal's symmetry. For 107 bulk crystals with that warning, the HSE06 gaps were within 0.1 eV of VASP's. Its effect on the slabs is untested.", "warnings": ["Nothing tests how far the two crystals would react in time, or whether this interface could be grown. Other faces, endings or oxygen contents can give very different values."], "caution": "Some of these results are doubtful; see the notes after them.", "substrate": {"formula": "K2S", "space_group": "Fm-3m", "lattice_lengths_A": [7.365, 7.365, 7.365], "face": "(111)", "cells_in_the_ending": 1, "outer_planes_before_relaxing": "K, S at 1.1 Å, K at 2.1 Å", "on_the_relaxed_bare_face": "each element's outermost atom lies at a depth of 0.0 Å for K and 1.1 Å for S", "hse06_gap_eV": 3.36, "r2scan_rvv10_gap_without_spin_orbit_coupling_eV": 2.68, "spin_orbit_coupling_included": false, "bare_ionisation_energy_eV": 3.85, "bare_electron_affinity_eV": 0.5}, "film": {"formula": "Sb", "space_group": "R-3m", "lattice_lengths_A": [4.33, 4.33, 11.337], "face": "(0001)", "cells_in_the_ending": 1, "outer_planes_before_relaxing": "Sb, Sb at 1.5 Å", "note": "The lattice lengths are the unstrained crystal's, and the bare levels the strained film's.", "bare_work_function_eV": 4.64}, "fit": "4 cells of Sb(0001) on 3 of K₂S(111), with [11-20] along [1-21], in 70.5 Å² and 77 atoms; the film is strained by +4.2% and +4.2% in the plane and −5.8% along its normal", "values": {"electron_barrier_eV": 2.79, "hole_barrier_eV": 0.57, "work_of_separation_J_per_m2": 0.22, "shortest_distance_across_A": 3.45, "interface_dipole_eV": 1.35}, "standard_errors": {}, "definitions": {"electron_barrier_eV": "The substrate's conduction edge less the Fermi level.", "hole_barrier_eV": "The Fermi level less the substrate's valence edge.", "work_of_separation_J_per_m2": "The energy to part the interface into two relaxed slabs, with the film still strained.", "shortest_distance_across_A": "The shortest distance between an atom of the substrate and one of the film.", "interface_dipole_eV": "How far joining raises the film's levels against the substrate's, from where a common vacuum level puts them."}, "search": ["the learned potential PET-MAD, with D3's dispersion, relaxed 32 placings, and has a work of separation of 0.36 J/m² for this one", "K₂S ends, before relaxing and in one cell of its face, in K, S at 1.1 Å, K at 2.1 Å", "Sb ends, before relaxing and in one cell of its face, in Sb, Sb at 1.5 Å"], "other_endings": [], "bonding": "shortest distance across 3.45 Å (Sb–K, the film's atom first); contacts within 1.17 times their covalent radii and 0.7 Å of both atoms' shortest: Sb–K 8.5 per nm² at 3.45–3.99 Å", "structure": {"cell_A": [[0.0, 9.021, 0.0], [-7.812, -4.51, 0.0], [0.0, 0.0, 48.0]], "symbols": "K S K K S K K S K K S K K S K K S K K S K K S K K S K K S K K S K K S K K S K K S K K S K Sb Sb Sb Sb Sb Sb Sb Sb Sb Sb Sb Sb Sb Sb Sb Sb Sb Sb Sb Sb Sb Sb Sb Sb Sb Sb Sb Sb Sb Sb Sb Sb", "substrate_atoms": 45, "positions_from_the_learned_potential_A": [[-2.6, 1.51, 6.69], [-5.2, 3.01, 7.74], [-7.8, -4.5, 8.82], [-5.21, 3.01, 10.94], [-7.81, 4.51, 11.98], [-2.6, 1.5, 13.04], [-7.81, 4.51, 15.17], [-2.6, 1.5, 16.23], [-5.21, 3.01, 17.3], [-2.6, 1.5, 19.42], [-5.21, 3.01, 20.49], [-0.0, -0.0, 21.6], [-5.22, 3.04, 23.75], [-5.19, 0.02, 24.71], [-2.58, 1.53, 25.68], [-5.2, -3.0, 6.69], [-7.81, -1.5, 7.74], [-2.59, 4.52, 8.82], [-0.0, 3.01, 10.94], [-2.6, 4.51, 11.98], [-5.21, -3.01, 13.04], [-2.6, 4.51, 15.17], [-5.21, 6.01, 16.23], [-7.81, -1.5, 17.3], [-5.21, 6.01, 19.42], [-7.81, -1.5, 20.49], [-2.6, 4.51, 21.59], [-7.75, -1.48, 23.75], [-7.79, -4.49, 24.71], [-5.18, -2.98, 26.06], [-7.81, 1.51, 6.69], [-2.6, -1.5, 7.74], [-5.2, 0.01, 8.82], [-2.61, -1.51, 10.94], [-5.21, -0.0, 11.98], [-0.0, 6.01, 13.04], [-5.21, -0.0, 15.17], [-7.81, 1.5, 16.23], [-2.6, 7.52, 17.3], [-7.81, 1.5, 19.42], [-2.6, 7.52, 20.49], [-5.2, 0.01, 21.6], [-2.59, 7.51, 23.74], [-2.58, 4.54, 24.7], [-7.79, 1.53, 25.99], [-5.17, 6.04, 41.31], [-2.56, 6.04, 39.9], [-3.86, -0.74, 37.66], [-1.26, 8.29, 36.25], [-2.56, 6.02, 34.13], [-3.87, -0.74, 32.71], [-5.16, 6.02, 30.46], [-2.53, 6.03, 29.07], [-5.17, 1.53, 41.31], [-2.56, 1.53, 39.9], [-3.86, 3.77, 37.66], [-1.26, 3.78, 36.25], [-2.56, 1.51, 34.13], [-3.87, 3.77, 32.71], [-5.17, 1.52, 30.53], [-2.56, 1.52, 29.17], [-1.26, 8.29, 41.31], [-6.47, 3.78, 39.9], [-7.77, -2.99, 37.66], [-5.17, 6.03, 36.25], [-6.47, 3.77, 34.13], [-7.77, -2.99, 32.71], [-1.26, 8.27, 30.53], [-6.48, 3.73, 29.06], [-1.26, 3.78, 41.31], [-6.47, -0.73, 39.9], [-7.77, 1.52, 37.66], [-5.17, 1.52, 36.25], [-6.47, -0.74, 34.13], [-7.77, 1.52, 32.72], [-1.25, 3.78, 30.53], [-6.48, -0.72, 29.06]], "relaxed_positions_A": [[-2.6, 1.51, 6.69], [-5.2, 3.01, 7.74], [-7.8, -4.5, 8.82], [-5.21, 3.01, 10.94], [-7.81, 4.51, 11.98], [-2.6, 1.5, 13.04], [-7.81, 4.51, 15.17], [-2.6, 1.5, 16.23], [-5.21, 3.01, 17.3], [-2.6, 1.5, 19.42], [-5.21, 3.01, 20.49], [0.0, 0.0, 21.56], [-5.22, 3.03, 23.71], [-5.21, 0.0, 24.75], [-2.59, 1.52, 25.66], [-5.2, -3.0, 6.69], [-7.81, -1.5, 7.74], [-2.59, 4.52, 8.82], [-0.0, 3.01, 10.94], [-2.6, 4.51, 11.98], [-5.21, -3.01, 13.04], [-2.6, 4.51, 15.17], [-5.21, 6.01, 16.23], [-7.81, -1.5, 17.3], [-5.21, 6.01, 19.42], [-7.81, -1.5, 20.49], [-2.6, 4.51, 21.56], [-7.78, -1.48, 23.71], [-7.79, -4.51, 24.75], [-5.19, -3.0, 25.98], [-7.81, 1.51, 6.69], [-2.6, -1.5, 7.74], [-5.2, 0.01, 8.82], [-2.61, -1.51, 10.94], [-5.21, 0.0, 11.98], [0.0, 6.01, 13.04], [-5.21, 0.0, 15.17], [-7.81, 1.5, 16.23], [-2.6, 7.52, 17.3], [-7.81, 1.5, 19.42], [-2.6, 7.52, 20.49], [-5.21, 0.0, 21.56], [-2.59, 7.5, 23.71], [-2.59, 4.54, 24.75], [-7.8, 1.52, 25.96], [-5.16, 6.05, 41.3], [-2.55, 6.05, 39.88], [-3.85, -0.73, 37.65], [-1.25, 8.3, 36.23], [-2.55, 6.04, 34.12], [-3.87, -0.75, 32.67], [-5.16, 6.04, 30.44], [-2.55, 6.01, 28.99], [-5.16, 1.54, 41.3], [-2.55, 1.54, 39.88], [-3.85, 3.78, 37.65], [-1.25, 3.79, 36.23], [-2.55, 1.53, 34.12], [-3.87, 3.76, 32.67], [-5.18, 1.52, 30.49], [-2.56, 1.51, 29.12], [-1.25, 8.3, 41.3], [-6.46, 3.8, 39.88], [-7.76, -2.98, 37.65], [-5.16, 6.04, 36.23], [-6.46, 3.78, 34.12], [-7.77, -3.01, 32.67], [-1.24, 8.27, 30.49], [-6.48, 3.76, 28.99], [-1.25, 3.79, 41.3], [-6.46, -0.71, 39.88], [-7.76, 1.53, 37.65], [-5.16, 1.53, 36.23], [-6.46, -0.73, 34.12], [-7.77, 1.51, 32.68], [-1.25, 3.79, 30.49], [-6.48, -0.73, 28.99]], "largest_force_eV_per_A": 0.021}, "notes_on_the_results": {"warnings": ["Sb has few states at its Fermi level, which its faces, strain or doping can therefore move, and it's calculated without spin–orbit coupling."]}, "run_times": ["structure search with the learned potential PET-MAD and D3 (77 atoms): 56 s on 16 vCPUs (AMD EPYC).", "r²SCAN+rVV10 potentials and edges of a bulk crystal in our DFT code (3 atoms): 11 s on 16 vCPUs (AMD EPYC).", "HSE06 band edges of a bulk crystal in our DFT code (3 atoms): 8 s on 16 vCPUs (AMD EPYC).", "r²SCAN+rVV10 relaxation of a slab in our DFT code, 3 runs (32 to 77 atoms): 21 to 195 s each on 16 vCPUs (Intel Xeon).", "r²SCAN+rVV10 single point of a slab in our DFT code (77 atoms): 358 s on 60 vCPUs (Intel Xeon).", "r²SCAN+rVV10 single point of a slab in our DFT code, 2 runs (32 to 45 atoms): 127 to 201 s each on 16 vCPUs (Intel Xeon)."]}